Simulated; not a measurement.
{"title": "Diffusion of Mo through TiB₂, as an interstitial", "series": ["Guests in TiB₂, between the sites", "Mo in conducting borides, oxides and phosphides, between the sites"], "method": "Plane-wave PAW DFT in our DFT code, in a neutral periodic cell of the ideal crystal, of fixed size, at 0 K, with no zero-point energy or spin–orbit coupling. The learned potential PET-OMat-S 1.0 proposed starting structures, and gives none of the values. r²SCAN relaxed them with quicker settings: a 2×2×2 k-mesh, a smearing of 0.2 eV, coarser grids, larger cores for a host's late metals, and plane waves that fade out around 390 eV. r²SCAN's energies are single points at those structures, on a 6×6×5 mesh (interpolated from a coarser one) with that cutoff at 450 eV and a search for lower electronic and magnetic states, and are extrapolated from a smearing of 0.1 eV to none. PBEsol, RPBE and optB86b-vdW gave single points on the coarse mesh, with spin only where r²SCAN has moments and with those structures stretched to each one's own lattice, and take r²SCAN's correction for the mesh. HSE06 did likewise at r²SCAN's lattice, for r²SCAN's lowest form and highest saddle alone, though a hybrid on so coarse a mesh is unreliable in a conductor.", "search": "The potential found 19 forms and tried 84 paths between them. r²SCAN then made 38 relaxations, screened the saddles that could matter by single points, and made 22 climbing-image elastic bands, from bent starts. No saddle's vibrations were calculated. The search lets the guest push out a host atom that stays near, but adds no other defect to the ideal crystal. This is diffusion through the perfect lattice, while in a real film grain boundaries are often much faster.", "definitions": "The migration barrier is the highest saddle of the lowest path found on which the guest can travel without end, over the defect's lowest form. The highest saddle over the guest's own element is the solution energy plus the barrier. The guest comes from body-centred cubic Mo. A relaxation volume is by how much the defect would swell the crystal at a fixed shape (which the bulk modulus also assumes), and directions are on the conventional cell's three axes.", "known_errors": "Interstitials' barriers in compounds haven't been checked against measurements. In tests, a final mesh 1.6 times as dense moved 9 barriers by 0.01 eV on average (0.4% of their size, and 0.03 eV at most), and 21 vacancies' formation energies by 0.03 eV on average (1.4% of their size, and 0.13 eV at most). Cells of twice the size moved 14 barriers by 0.09 eV on average (3.0% of their size, and 0.39 eV at most), and 12 vacancies' formation energies by 0.07 eV on average (2.3% of their size, and 0.29 eV at most). VASP in our DFT code's place moved 7 barriers by 0.01 eV on average (0.3% of their size, and 0.02 eV at most), and 4 vacancies' formation energies by 0.01 eV on average (0.3% of their size, and 0.02 eV at most). The search can miss a lower path or form. Of 53 routes that a test searched again, twice as hard and with other potentials, 4 ended with a saddle or a resting form over 0.1 eV lower, and 2 with one that much higher, by up to 23% of the barrier. ", "host": {"name": "TiB₂", "structure": "AlB₂ type", "space_group": "P6/mmm (191)", "r²SCAN lattice constants, Å": [3.025, 3.025, 3.222], "r²SCAN bulk modulus, GPa": 263, "supercell": "192 sites, at least 12.1 Å from their images", "formation energy, eV per atom": {"r²SCAN": -1.12, "PBEsol": -1.13, "RPBE": -1.04, "optB86b-vdW": -1.1}, "r²SCAN mean Bader charges, e": {"Ti": 1.54, "B": -0.77}, "r²SCAN chemical potentials, in eV from the pure elements'": {"Ti-rich": {"Ti": 0.0, "B": -1.68}, "B-rich": {"Ti": -3.36, "B": 0.0}}}, "values": {"migration barrier, eV": {"r²SCAN": 0.92, "PBEsol": 1.14, "RPBE": 0.76, "optB86b-vdW": 1.0, "HSE06": 0.86}, "solution energy, eV": {"r²SCAN": 12.89, "PBEsol": 12.46, "RPBE": 12.4, "optB86b-vdW": 12.33}, "highest saddle over the guest's own element, eV": {"r²SCAN": 13.81, "PBEsol": 13.6, "RPBE": 13.16, "optB86b-vdW": 13.33}, "directions": "That barrier is for travel within the (0 0 1) plane or any equivalent.", "migration barrier in all three dimensions, eV": {"r²SCAN": 1.91, "PBEsol": 2.06, "RPBE": 1.68, "optB86b-vdW": 1.96}, "with the guest never resting on a host atom's site": {"lowest such form over the lowest of all, eV": {"r²SCAN": 0.15, "PBEsol": 0.38, "RPBE": 0.08, "optB86b-vdW": 0.26}, "migration barrier from that form, eV": {"r²SCAN": 0.76, "PBEsol": 0.76, "RPBE": 0.69, "optB86b-vdW": 0.74}}, "agreement": "r²SCAN, PBEsol, RPBE and optB86b-vdW put the migration barrier from 0.76 to 1.14 eV, a spread of 41% of r²SCAN's value."}, "rates": {"about": "Each is log₁₀ of a rate in s⁻¹, as ν exp(−E/kT) with that functional's energy. ν is 5.6 THz, the frequency in a sine-shaped well of the limiting hop's r²SCAN height, length and mass. That leaves out the entropy and the number of equivalent hops, which can add two or more decades, and an error of 0.1 eV is 0.75 decades at 400 °C.", "one interstitial's passages over the highest saddle": {"100 °C": {"r²SCAN": 0.3, "PBEsol": -2.6, "RPBE": 2.4, "optB86b-vdW": -0.8}, "400 °C": {"r²SCAN": 5.9, "PBEsol": 4.2, "RPBE": 7.0, "optB86b-vdW": 5.2}, "800 °C": {"r²SCAN": 8.4, "PBEsol": 7.4, "RPBE": 9.2, "optB86b-vdW": 8.0}}}, "the lowest form, in r²SCAN": {"form": "The guest is on a site of Ti, 0.16 Å from its centre. Empty or shared site: Ti (3.2 Å from the guest). An atom of Ti (2.4 Å from the guest) lies off the sites, 1.79 Å from an atom of Ti. An atom of Ti (4.0 Å from the guest) lies off the sites, 1.79 Å from an atom of Ti.", "guest's nearest atoms' distances, Å": {"B": [2.32, 2.33, 2.33, 2.34, 2.4, 2.42, 2.43, 2.46, 2.52, 2.54, 2.57, 2.65], "Ti": [2.45, 2.88, 2.95, 2.95]}, "guest's Bader charge, e": 0.86, "guest's Bader volume, Å³": 12.3, "guest's moment, μB": 0.0, "relaxation volume, Å³": 20.8, "atoms around the guest (x y z from it, Å)": "B -0.08 1.63 1.65; B 1.45 0.76 1.65; B -0.07 1.64 -1.66; B 1.46 0.76 -1.66; B -1.59 0.74 1.63; B -1.58 0.76 -1.66; B 1.47 -0.98 1.67; Ti -0.82 -2.30 -0.14; B 1.49 -0.98 -1.69; B -1.59 -1.02 1.66; B -1.56 -0.96 -1.76; B -0.01 -1.85 1.78; B 0.02 -1.83 -1.91; Ti 1.44 2.50 0.00; Ti 2.95 -0.12 0.00; Ti -1.59 2.49 -0.01; Ti -3.08 -0.18 0.00; Ti 1.56 -2.74 -0.01; Ti -0.07 -0.12 3.25; Ti -0.05 -0.09 -3.29"}, "the highest saddle, in r²SCAN": {"on a hop in which": "the guest moves 1.08 Å", "guest's nearest atoms' distances, Å": {"Ti": [1.98, 2.23], "B": [1.99, 2.02, 2.26, 2.3, 2.38, 2.51]}, "guest's Bader charge, e": 0.11, "guest's Bader volume, Å³": 12.3, "guest's moment, μB": 0.0, "relaxation volume, Å³": 25.8, "atoms around the guest (x y z from it, Å)": "Ti 0.79 -1.74 -0.50; B 0.67 0.83 1.68; B -1.23 -0.25 1.59; Ti -1.19 1.83 -0.49; B 0.49 0.74 -2.07; B -1.05 -0.16 -2.04; B 2.00 -0.20 1.28; B -0.99 -1.94 1.25; Ti 2.04 1.64 -0.39; Ti -2.55 -1.05 -0.38; B 0.50 2.47 1.29; B 1.99 -0.21 -2.01; B -2.58 0.71 1.29; B -1.01 -1.96 -2.04; Ti 0.49 -1.06 2.89; B 2.05 -1.99 1.33; B 0.51 -2.88 1.35; B 0.48 2.49 -2.05; B -2.57 0.72 -2.04; Ti -1.04 1.59 2.92"}, "path": {"about": "Energies here are r²SCAN's with the quicker settings, over form A, which is the lowest with the final ones. These hops can be repeated without end, and each round advances the guest by 1.51 Å along [1 0 0] on average.", "forms": {"A": {"energy, eV": 0.0, "form": "The guest is on a site of Ti, 0.16 Å from its centre. Empty or shared site: Ti (3.2 Å from the guest). An atom of Ti (2.4 Å from the guest) lies off the sites, 1.79 Å from an atom of Ti. An atom of Ti (4.0 Å from the guest) lies off the sites, 1.79 Å from an atom of Ti."}, "B": {"energy, eV": 0.11, "form": "The guest lies off the sites, 0.98 Å from the nearest. Empty or shared site: Ti (1.0 Å from the guest). An atom of Ti lies off the sites, 1.91 Å from the guest."}, "C": {"energy, eV": 0.44, "form": "The guest lies off the sites, 1.28 Å from the nearest."}}, "hops": [{"from": "A", "to": "B", "in which": "an atom of Ti moves 1.46 Å", "top, eV": 0.78}, {"from": "B", "to": "C", "in which": "the guest moves 1.08 Å", "top, eV": 0.85}, {"from": "C", "to": "B", "in which": "the guest moves 1.08 Å", "top, eV": 0.85}, {"from": "B", "to": "A", "in which": "an atom of Ti moves 1.46 Å", "top, eV": 0.78}]}, "run_times": ["r²SCAN relaxation of the perfect supercell, in our DFT code (192 atoms): 76 s on 16 vCPUs (AMD EPYC).", "r²SCAN single points at the full cutoff, on the fine mesh with a search for lower electronic states, and on the coarse mesh, in our DFT code, 8 runs (192 to 193 atoms): 765 to 4,701 s each on 16 vCPUs (AMD EPYC, Intel Xeon).", "single points in PBEsol, RPBE, optB86b-vdW, in our DFT code, 2 runs (192 to 193 atoms): 139 to 4,201 s each on 8 vCPUs (AMD EPYC, Intel Xeon).", "relaxations of a reference crystal or molecule in each functional, in our DFT code, 8 runs (1 to 36 atoms): 5 to 37 s each on 8 vCPUs (AMD EPYC).", "a search for forms and paths with the learned potential PET-OMat-S 1.0, which only proposes structures (193 atoms): 4,063 s on 8 vCPUs (AMD EPYC).", "a stretch of the search for the lowest path, which is many r²SCAN relaxations and elastic bands, in our DFT code, 9 runs (193 atoms): 1,040 to 4,343 s each on 16 vCPUs (AMD EPYC, Intel Xeon).", "single points in HSE06, in our DFT code (193 atoms): 75 s on one H100."]}